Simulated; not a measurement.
{"formula": "Cs2Li2SiS4", "space_group": "P-1", "property": "Bader charges", "method": {"name": "r²SCAN+rVV10, with Bader's analysis of the density", "program": "our DFT code", "known_error": "In our tests on over 100 crystals, our DFT code's and VASP's mean charges of an element differed by 0.01 e in the median, and by about 0.3 e at most, in perchlorates, where our DFT code's match a calculation with all the electrons."}, "notes": ["Sites are numbered by element in the order of the structure's list, and are given only where an element's atoms differ by 0.05 e or more.", "A Bader charge is not an oxidation state: in a salt it's usually smaller, and in an alloy it also counts how the atoms share the space.", "Our own script averages the atoms' charges, and gives any maximum of the density on a bond between two like atoms of a non-metal or metalloid to those atoms.", "The remaining notes are on the crystal's structure and ground state.", "The gap in r²SCAN+rVV10 is typically 20 to 30% too narrow, by our tests."], "caution": "The crystal's structure or ground state is in some doubt; see the notes after the results.", "structure": {"cell": {"a": 6.771, "b": 6.811, "c": 10.488, "alpha": 86.65, "beta": 75.28, "gamma": 86.66}, "sites": [["Cs", "2i", 0.0143, 0.35, 0.2298], ["Cs", "2i", 0.2707, 0.2046, 0.5535], ["Li", "2i", 0.2195, 0.0673, 0.9156], ["Li", "2i", 0.4252, 0.6909, 0.9549], ["Si", "2i", 0.3612, 0.8181, 0.2282], ["S", "2i", 0.1347, 0.8481, 0.1139], ["S", "2i", 0.2367, 0.6996, 0.4179], ["S", "2i", 0.3888, 0.3674, 0.8796], ["S", "2i", 0.4932, 0.0935, 0.2352]], "relaxed_in": "r²SCAN+rVV10", "starting_structure": "a guess, made by putting other elements into another crystal's structure, and relaxing or resizing it with learned potentials"}, "values": {"mean_charges_e": {"Cs": 0.81, "Li": 0.88, "Si": 2.68, "S": -1.52}, "charges_of_unlike_sites_e": {"S1": -1.55, "S2": -1.44, "S3": -1.55, "S4": -1.52}, "mean_basin_volumes_Å3": {"Cs": 37.5, "Li": 3.6, "Si": 5.8, "S": 36.2}}, "ground_state": {"method": "r²SCAN+rVV10", "program": "our DFT code", "energy_above_hull_meV_per_atom": 16, "magnetic_order": "none"}, "notes_on_the_results": {"notes": ["The remaining notes are on the crystal's structure and ground state.", "The crystal lies 16 meV per atom above another structure of this formula, one from our own calculations in space group C2/c."]}, "run_times": {"this_property": ["Our DFT code, r²SCAN+rVV10 single point with Bader charges (18 atoms, 90 k-points): 24 s on 16 vCPUs (Intel Xeon)."]}}